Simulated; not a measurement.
{"property": "nucleation of a metal on a surface: a small cluster, flat against heaped", "metal": "Mo", "atoms": 3, "substrate": "graphene", "series": ["Mo clusters on graphene, by the number of atoms", "Clusters of 3 atoms on graphene, by the metal", "Clusters of 3 Mo atoms, by the substrate"], "slab": "It's one free-standing layer. Its cell has 50 atoms.", "method": "Plane-wave PAW DFT, with a dipole correction, a 4×4 k-mesh and 0.05 eV of Gaussian smearing, from which the energies are extrapolated to none. r²SCAN+rVV10 (cutoff 450 eV) chose the structures. PBEsol (420 eV) and rev-vdW-DF2 (420 eV) relaxed those again wherever they give a value, with no wider search. Each of these has its own lattice constant. In the DFT code each final energy had a search for lower electronic states with collinear spins, which doesn't try every magnetic order. There is no spin–orbit, zero-point or thermal term, and no vibrations were calculated. The free atom is in each method's lowest state, which needn't be the real atom's.", "search": "The learned potentials PET-MAD-S v1.6.0 and PET-OMat-S v1.0.0 (with D3) and a third one relaxed 370 random, grown and altered starts, and any that split or came within 4.3 Å of its periodic image was dropped. r²SCAN+rVV10 at 450 eV on a 2×2 k-mesh shifted off Γ began to relax 16 of their low structures, and went on with 5, of which 2 had the full settings. A potential also chose some of the relaxations' steps, but every structure here ends on DFT's own forces (at most 0.06 eV/Å, or 0.08 in the other relaxed methods). In PBEsol and rev-vdW-DF2 the lone adatom is a lower one, at another site or spin than the one that is printed, from a separate search for its diffusion in the same cell. The clusters had no such search, so that is left out of the agreement on the binding's sign.", "definitions": "A cluster is heaped if an atom sits on top of others, or stands over 1.2 Å above one and clearly further from the slab, so an upright one counts. Any other is called flat, and can be tilted, puckered or even three-dimensional. Either may be a saddle. One under which a bond of the slab has parted counts apart, as reacted. Reactions, alloying and defects weren't searched for. But for their difference, the energies are of the lower of flat and heaped, and a positive binding is a gain.", "known_errors": "This method missed our own marks against measurements. In r²SCAN+rVV10, dimers' binding on metals had a median error of 47% (0.09 eV; always guessing the measured median gives 34%), too strong in 6 of 14, with the right sign in 10 of 11 changes over 0.1 eV. Lone atoms' binding, nearly all on metals, had a median error of 26% (0.53 eV; always guessing the measured median gives 15%), too strong in 21 of 26, with the right sign in 48 of 62 changes over 0.1 eV. Whether the flat cluster of six is the lower gave the observed wetting in 50 of 59 pairs, and wrongly said 'wets' in 9 and 'does not wet' in 0, while guessing that metals alone are wetted gets 50. No nitride, silica or passivated face was among these. A search of twice the effort from another seed, on 25 random pairs of this sort, ended over 0.1 eV lower for 8 of 129 structures and as much higher for 1 (by at most 1.2 eV, or 11% of that one's binding against free atoms). It found 6 forms that the first hadn't, and missed 3. With a denser mesh (and a metal one layer thicker) or a wider sheet, the binding per atom of 12 clusters of four against free atoms moved by at most 0.09 eV (2%). Heaped less flat moved by at most 0.11 eV (10% of its mean size), but for one case whose new search missed the lowest heap, by 2.0 eV.", "doubts": ["Some of these results are doubtful; see the notes after them."], "energies_eV": {"heaped less flat, for the whole cluster (positive if flat is lower)": {"r²SCAN+rVV10": -0.09, "PBEsol": -0.37, "rev-vdW-DF2": -0.32}, "binding per atom, against lone adatoms": {"r²SCAN+rVV10": 1.74, "PBEsol": 2.48, "rev-vdW-DF2": 2.58}, "binding of the last atom, against a lone adatom": {"r²SCAN+rVV10": 2.65, "PBEsol": 3.8, "rev-vdW-DF2": 3.75}, "energy per atom over the bulk metal": {"r²SCAN+rVV10": 3.96, "PBEsol": 3.84, "rev-vdW-DF2": 3.7}, "binding per atom, against free atoms": {"r²SCAN+rVV10": 2.02, "PBEsol": 3.28, "rev-vdW-DF2": 3.06}}, "agreement_on_the_sign": {"heaped less flat, for the whole cluster (positive if flat is lower)": "all 3 methods agree"}, "structures_in_r²SCAN+rVV10": {"surface_cell_ang": [[12.27, 0.0], [6.14, 10.63]], "flat": {"shape": "planar", "raised_atoms": 0, "distances_between_neighbours_ang": [2.23, 2.25, 2.36], "each_atom's_nearest_in_the_slab_ang": ["C 2.24, C 2.56", "C 2.30", "C 2.23, C 2.55"], "heights_over_the_clean_slab's_highest_atom_but_H_ang": [2.27, 2.39, 2.26], "largest_move_of_a_slab_atom_but_H_ang": 0.12, "bader_charge_e": 1.09, "atoms'_Hirshfeld_moments_muB": [1.0, -1.0, 1.1], "moment_of_the_cell_muB": 1.2, "work_function_eV": 4.07, "binding_within_the_cluster_lifted_off_and_frozen_eV": 3.97, "binding_of_that_frozen_cluster_to_the_slab_eV": 2.02, "distance_to_its_periodic_image_ang": 9.9, "atoms_from_its_middle_ang": ["Mo 0.06 1.33 -0.04", "Mo 1.10 -0.63 0.08", "Mo -1.15 -0.70 -0.05"], "nearest_slab_atoms_ang": ["C -1.10 -0.79 -2.28", "C 0.15 1.36 -2.27", "C 1.38 -0.79 -2.19", "C -1.09 0.64 -2.22", "C 0.14 -1.51 -2.23", "C 1.39 0.65 -2.23", "C -2.33 -1.50 -2.31", "C 0.15 2.79 -2.30", "C 2.62 -1.50 -2.25", "C -2.33 1.36 -2.29", "C -3.55 -0.78 -2.31", "C -1.09 3.48 -2.31", "C -2.32 -2.92 -2.33"]}, "heaped": {"shape": "planar", "raised_atoms": 1, "distances_between_neighbours_ang": [2.15, 2.19, 2.53], "each_atom's_nearest_in_the_slab_ang": ["C 2.29, C 2.46, C 2.47", "C 2.29, C 2.45, C 2.45", "C 4.04"], "heights_over_the_clean_slab's_highest_atom_but_H_ang": [2.02, 2.0, 3.77], "largest_move_of_a_slab_atom_but_H_ang": 0.22, "bader_charge_e": 0.93, "atoms'_Hirshfeld_moments_muB": [1.1, -0.1, -0.4], "moment_of_the_cell_muB": 0.7, "work_function_eV": 3.71, "binding_within_the_cluster_lifted_off_and_frozen_eV": 4.07, "binding_of_that_frozen_cluster_to_the_slab_eV": 2.0, "distance_to_its_periodic_image_ang": 10.2, "atoms_from_its_middle_ang": ["Mo 1.10 0.64 -0.58", "Mo -1.09 -0.62 -0.60", "Mo -0.02 -0.02 1.17"], "nearest_slab_atoms_ang": ["C -0.60 -0.33 -2.81", "C 0.64 0.39 -2.81", "C -0.59 -1.75 -2.71", "C -1.83 0.39 -2.71", "C 1.87 -0.34 -2.70", "C 0.63 1.81 -2.70", "C -1.82 -2.46 -2.59", "C -3.05 -0.32 -2.59", "C 3.10 0.38 -2.58", "C 1.86 2.52 -2.58", "C -3.05 -1.75 -2.55", "C 3.09 1.80 -2.55", "C 0.65 -2.47 -2.71", "C 1.87 -1.76 -2.70", "C -1.83 1.82 -2.70", "C -0.60 2.52 -2.70"]}}, "lone_adatom": {"binding_against_the_free_atom_eV": {"r²SCAN+rVV10": 0.29, "PBEsol": 0.8, "rev-vdW-DF2": 0.48}, "in_r²SCAN+rVV10": {"each_atom's_nearest_in_the_slab_ang": ["C 2.58, C 2.68"], "heights_over_the_clean_slab's_highest_atom_but_H_ang": [2.57], "largest_move_of_a_slab_atom_but_H_ang": 0.06, "bader_charge_e": 0.25, "atoms'_Hirshfeld_moments_muB": [5.4], "moment_of_the_cell_muB": 6.0, "work_function_eV": 4.17}}, "free_atom's_unpaired_electrons": {"r²SCAN+rVV10": 6.0, "PBEsol": 6.0, "rev-vdW-DF2": 6.0}, "bulk_metal_cohesive_energy_eV": {"r²SCAN+rVV10": 5.99, "PBEsol": 7.12, "rev-vdW-DF2": 6.76}, "clean_slab_in_r²SCAN+rVV10": {"work_function_eV": 4.27}, "other_runs": "Those of the lone adatom, the clean slab and the other references are in this pair's record of two atoms, and each smaller cluster's in its own.", "notes_on_the_results": {"doubts": ["The program questioned the state or energy of the flat cluster of 2 in PBEsol (reoriented_spins) and the heaped cluster in r²SCAN+rVV10 (saddle_point)."]}, "run_times": ["relaxations with a learned potential, and not DFT, 4 runs (53 atoms): 1 to 16 s each on one shared H100.", "search for a cluster's structures on the learned potential PET-MAD-S v1.6.0 (53 atoms): 285 s on 8 vCPUs (AMD EPYC).", "search for a cluster's structures on the learned potential PET-OMat-S v1.0.0 (53 atoms): 301 s on 8 vCPUs (AMD EPYC).", "r²SCAN+rVV10 points of a first look at a cluster, in the DFT code, 7 runs (53 atoms): 99 to 185 s each on 8 vCPUs (AMD EPYC).", "r²SCAN+rVV10 points of a first look at a cluster (first steps chosen on PET-MAD-S v1.6.0, corrected to them), in the DFT code, 6 runs (53 atoms): 132 to 189 s each on 8 vCPUs (AMD EPYC).", "r²SCAN+rVV10 points of a first look at a cluster (first steps chosen on PET-OMat-S v1.0.0, corrected to them), in the DFT code, 3 runs (53 atoms): 112 to 134 s each on 8 vCPUs (AMD EPYC).", "r²SCAN+rVV10 points that relax a cluster (first steps chosen on PET-OMat-S v1.0.0, corrected to them), in the DFT code, 2 runs (53 atoms): 108 to 122 s each on 8 vCPUs (AMD EPYC).", "r²SCAN+rVV10 points that relax a cluster (first steps chosen on PET-MAD-S v1.6.0, corrected to them), in the DFT code, 2 runs (53 atoms): 106 to 273 s each on 8 vCPUs (AMD EPYC).", "r²SCAN+rVV10 points that relax a cluster, in the DFT code (53 atoms): 163 s on 8 vCPUs (AMD EPYC).", "r²SCAN+rVV10 points that relax a cluster, with the search for lower states (first steps chosen on PET-OMat-S v1.0.0, corrected to them), in the DFT code (53 atoms): 316 s on 16 vCPUs (AMD EPYC).", "r²SCAN+rVV10 points that relax a cluster, with the search for lower states (first steps chosen on PET-MAD-S v1.6.0, corrected to them), in the DFT code (53 atoms): 1,032 s on 16 vCPUs (AMD EPYC).", "PBEsol points that relax a cluster, with the search for lower states (first steps chosen on PET-OMat-S v1.0.0, corrected to them), in the DFT code (53 atoms): 148 s on 16 vCPUs (AMD EPYC).", "rev-vdW-DF2 points that relax a cluster, with the search for lower states (first steps chosen on PET-OMat-S v1.0.0, corrected to them), in the DFT code (53 atoms): 198 s on 16 vCPUs (AMD EPYC).", "r²SCAN+rVV10 single points of a cluster lifted off its slab, with the search for lower states, in the DFT code, 2 runs (3 atoms): 97 to 115 s each on 8 vCPUs (AMD EPYC).", "PBEsol points that relax a cluster, with the search for lower states (first steps chosen on PET-MAD-S v1.6.0, corrected to them), in the DFT code (53 atoms): 122 s on 16 vCPUs (AMD EPYC).", "rev-vdW-DF2 points that relax a cluster, with the search for lower states (first steps chosen on PET-MAD-S v1.6.0, corrected to them), in the DFT code (53 atoms): 157 s on 16 vCPUs (AMD EPYC)."]}